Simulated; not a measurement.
{"formula": "Sc7Co2S2", "space_group": "Imm2", "property": "magnetic ground state among collinear orders", "method": {"name": "r²SCAN", "program": "our DFT code", "known_error": "On metals of V to Ni other than oxides and halides in our tests, it told rightly whether a magnet has a net moment or is an antiferromagnet in 82 of 96, made strong magnets' net moments 14% too large on average, and gave moments to 13 of 22 that have no magnetic order. Its competing phases and elements may have used any of our builds. Put on one zero, their energies agreed within 0.13 meV per atom in nine of ten, but about one magnetic run in fifty ended in another state."}, "structure": {"cell": {"a": 3.524, "b": 13.634, "c": 8.438}, "sites": [["Sc", "2a", 0, 0, 0], ["Sc", "4d", 0, 0.1218, 0.4065], ["Sc", "4d", 0, 0.3153, 0.6209], ["Sc", "4d", 0, 0.3641, 0.2525], ["Co", "4d", 0, 0.237, 0.9264], ["S", "2a", 0, 0, 0.6544], ["S", "2b", 0, 0.5, 0.7491]], "relaxed_in": "r²SCAN", "starting_structure": "a guess, made by putting other elements into another crystal's structure, and relaxing or resizing it with learned potentials"}, "values": {"magnetic_order": "none", "kind_of_order_is_decided_in_this_method": true, "net_moment_μB_per_formula_unit": 0.0}, "ground_state": {"method": "r²SCAN", "program": "our DFT code", "energy_above_hull_meV_per_atom": 15}, "repeats": [{"of": "relaxation and ground state", "report": ["VASP relaxed Sc₇Co₂S₂ again in r²SCAN, from our DFT code's structure but with its own starting spins, with VASP's own PAW files and energies of the elements. Our DFT code's values are in brackets.", "It has space group Imm2, with a = 3.523 Å (3.524 Å), b = 13.640 Å (13.634 Å), c = 8.436 Å (8.438 Å), and no atom shifted by more than 0.004 Å within the cell.", "Formation energy: −0.863 eV per atom (−0.865).", "Volume: 18.42 Å³ per atom (18.43).", "Gap: 0.00 eV (0.00)."], "run_times": {"this_calculation": ["VASP, r²SCAN single point, 4 runs (11 atoms, light settings): from 7.7 min (192 k-points) to 15 min (320 k-points) on 4 vCPUs, summing to 46 min.", "VASP, r²SCAN single point, 16 runs: from 5.3 min (11 atoms, 225 k-points) to 4.4 h (22 atoms, 96 k-points, spin-polarised, light settings) on 16 vCPUs, summing to 19 h.", "VASP, r²SCAN single point (44 atoms, 96 k-points, spin-polarised, light settings): 3.0 h on 32 vCPUs (AMD EPYC).", "The learned potential PET-OMat, finite-difference Hessian to precondition DFT's relaxation, 4 runs: from 8 s (11 atoms) to 15 s (22 atoms) on 4 vCPUs (AMD EPYC), summing to 49 s.", "VASP, r²SCAN relaxation, 4 runs (spin-polarised): from 50 min (22 atoms, 60 k-points, 2 steps) to 3.2 h (11 atoms, 135 k-points, 4 steps) on 16 vCPUs (AMD EPYC), summing to 7.9 h.", "VASP, r²SCAN single point with band energies (11 atoms, 225 k-points, bands at 116 k-points): 19 min on 16 vCPUs (AMD EPYC).", "Together these used 538 vCPU-hours."]}}], "notes_on_the_results": {"notes": ["No lower state came from starting with parallel or opposed spins. The first, coarse run had moments, which died in the relaxation."]}}